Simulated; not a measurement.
{"material": "R-3c Ga₂O₃(01-12) on P2₁ HfZrO₄(001) [ferroelectric hafnia (100)]", "family": "junctions of semiconductors and insulators", "design": {"substrate": "HfZrO4 P2_1", "film": "Ga2O3 R-3c", "fit": 1}, "method": "One abrupt interface between two stoichiometric slabs in vacuum, at 0 K, with the film strained to the substrate. Indices are on the axes of each space group's standard setting. Each crystal was relaxed beforehand in r²SCAN+rVV10 in VASP. The learned potential PET-MAD ranked its faces and endings, and with D3 chose the arrangement, and but for magnetic metals and some other magnets set the film's thinning and inner displacements and each slab's far face, which DFT holds as they are. r²SCAN+rVV10 in our DFT code (PAW, 480 eV, dipole correction) relaxed up to 6 Å on each side of the interface, and the same atoms of each slab alone, for up to three pairs of endings. The values are those of the pair with the highest work of separation less the cost of its two cuts, which is the potential's less what the bare slabs gain in DFT. Band edges are those of the unstrained bulk crystals in HSE06, plus any spin–orbit shift from r²SCAN in VASP, lined up by the atoms' potentials in each slab's middle, and followed to the interface along any field there.", "check_against_measurements": {"summary": "The valence offsets were compared with published measurements on 103 pairs, whatever face was measured, and the conduction offsets on 40, many of them derived from measured gaps. They were 0.91 and 0.93 eV off (root mean square). Half of the valence offsets were within 0.38 eV, but 19 missed by over 1 eV, and the worst by 3.9 eV. Sorted afterwards, those with a face that is said to be made neutral by a partly filled plane, or with a warning of a field, did no better than predicting no change, and those with a gap of over 6 eV were about 1.2 eV off. The work and the dipole are unchecked. About a fifth of the library was added after this comparison: most of its magnets, ordered alloys and semimetals, every crystal of over 24 atoms, and those with Pr, Nd or a noble gas.", "properties": {"valence offset": {"bar": "missed, with a mean error in a change of 0.92 eV, against a bar of 0.35 and 1.76 for predicting no change", "least_change_taken_as_resolved": "0.95 eV"}, "conduction offset": {"bar": "missed, with a mean error in a change of 0.70 eV, against a bar of 0.35 and 1.42 for predicting no change", "least_change_taken_as_resolved": "0.95 eV"}}}, "known_limit": "Our DFT code often warns that a k-mesh, which is shifted off Γ, lacks the crystal's symmetry. For 107 bulk crystals with that warning, the HSE06 gaps were within 0.1 eV of VASP's. Its effect on the slabs is untested.", "warnings": ["Under this face, HfZrO₄'s ordered cell has planes with unlike shares of Hf and Zr, where a random alloy's are alike. So its bare levels and the values belong to this ordering and ending, and needn't be the alloy's.", "HfZrO₄ is a small ordered cell, which stands for a crystal whose mixed atoms are usually disordered. Its gap and band edges may differ from a random one's by a few tenths of an eV.", "Nothing tests how far the two crystals would react in time, or whether this interface could be grown. Other faces, endings or oxygen contents can give very different values."], "caution": "Some of these results are doubtful; see the notes after them.", "substrate": {"formula": "HfZrO4", "space_group": "P2_1", "lattice_lengths_A": [5.039, 5.06, 5.247], "face": "(001)", "cells_in_the_ending": 1, "outer_planes_before_relaxing": "O, O at 0.5 Å, Hf at 1.0 Å, Hf at 1.4 Å (the cut goes through a plane of O₂, and leaves it partly filled, with O)", "on_the_relaxed_bare_face": "each element's outermost atom lies at a depth of 0.0 Å for O, 0.9 Å for Hf and 3.5 Å for Zr", "hse06_gap_eV": 5.72, "r2scan_rvv10_gap_without_spin_orbit_coupling_eV": 4.6, "spin_orbit_coupling_included": true, "bare_ionisation_energy_eV": 8.74, "bare_electron_affinity_eV": 3.02}, "film": {"formula": "Ga2O3", "space_group": "R-3c", "lattice_lengths_A": [4.985, 4.985, 13.421], "face": "(01-12)", "cells_in_the_ending": 1, "outer_planes_before_relaxing": "O₂, Ga₂ at 0.3 Å, O₂ at 1.1 Å, Ga₂ at 1.9 Å", "on_the_relaxed_bare_face": "each element's outermost atom lies at a depth of 0.0 Å for O and 0.4 Å for Ga", "note": "The lattice lengths are the unstrained crystal's, and the bare levels the strained film's.", "hse06_gap_eV": 4.63, "r2scan_rvv10_gap_without_spin_orbit_coupling_eV": 3.53, "spin_orbit_coupling_included": true, "bare_ionisation_energy_eV": 8.09, "bare_electron_affinity_eV": 3.46}, "fit": "1 cell of Ga₂O₃(01-12) on 1 of HfZrO₄(001), with [2-1-10] along [100], in 25.5 Å² and 98 atoms; the film is strained by +1.1% and −4.9% in the plane and +2.2% along its normal", "values": {"valence_offset_eV": 0.39, "conduction_offset_eV": -0.7, "work_of_separation_J_per_m2": 2.43, "shortest_distance_across_A": 1.91, "interface_dipole_eV": -0.26, "alignment": "straddling (type I), with the lower conduction edge in Ga₂O₃ and the higher valence edge in Ga₂O₃"}, "standard_errors": {}, "definitions": {"valence_offset_eV": "The film's valence edge less the substrate's.", "conduction_offset_eV": "The film's conduction edge less the substrate's.", "work_of_separation_J_per_m2": "The energy to part the interface into two relaxed slabs, with the film still strained.", "shortest_distance_across_A": "The shortest distance between an atom of the substrate and one of the film.", "interface_dipole_eV": "How far joining raises the film's levels against the substrate's, from where a common vacuum level puts them."}, "search": ["the learned potential PET-MAD, with D3's dispersion, relaxed 32 placings of 2 pairs of endings, and has a work of separation of 2.37 J/m² for this one", "HfZrO₄ ends, before relaxing and in one cell of its face, in O, O at 0.5 Å, Hf at 1.0 Å, Hf at 1.4 Å (the cut goes through a plane of O₂, and leaves it partly filled, with O)", "Ga₂O₃ ends, before relaxing and in one cell of its face, in O₂, Ga₂ at 0.3 Å, O₂ at 1.1 Å, Ga₂ at 1.9 Å", "HfZrO₄'s indices are on its ordered cell's axes, and its (001) is the (100) face of its parent ferroelectric hafnia"], "other_endings": ["in the same DFT with HfZrO₄ ending in O, O at 0.5 Å, Zr at 1.1 Å, Zr at 1.4 Å (the cut goes through a plane of O₂, and leaves it partly filled, with O), which ranks 0.14 J/m² behind: valence offset +0.45 eV, conduction offset −0.63 eV, dipole −0.03 eV and work of separation 2.29 J/m², with a bare ionisation energy of 8.58 eV for HfZrO₄ and Ga–O nearest across (its joined cell's furthest atom, of O, moved 0.93 Å)"], "bonding": "shortest distance across 1.91 Å (Ga–O, the film's atom first); contacts within 1.17 times their covalent radii and 0.7 Å of both atoms' shortest: Ga–O 7.8 per nm² at 1.91–1.94 Å, O–Hf 7.8 per nm² at 2.10–2.76 Å", "structure": {"cell_A": [[5.039, 0.0, 0.0], [0.0, 5.06, 0.0], [0.0, 0.0, 53.76]], "symbols": "O O Zr Zr O O O O Hf Hf O O O O Zr Zr O O O O Hf Hf O O O O Zr Zr O O O O Hf Hf O O O O Zr Zr O O O O Hf Hf O O O O Ga Ga O O Ga Ga O O O O Ga Ga O O Ga Ga O O O O Ga Ga O O Ga Ga O O O O Ga Ga O O Ga Ga O O O O Ga Ga O O Ga Ga O O", "substrate_atoms": 48, "positions_from_the_learned_potential_A": [[5.01, 1.25, 7.36], [2.55, 3.94, 7.54], [3.82, 2.53, 8.32], [1.22, 0.05, 8.47], [2.29, 1.61, 9.17], [4.96, 3.79, 9.44], [4.92, 1.27, 9.97], [2.31, 4.19, 10.29], [1.2, 2.53, 10.9], [3.86, 0.02, 11.21], [2.83, 1.75, 11.79], [0.19, 3.79, 12.2], [0.18, 1.27, 12.52], [2.89, 4.36, 13.0], [3.86, 2.51, 13.53], [1.18, 5.04, 13.86], [2.14, 1.83, 14.39], [4.84, 3.78, 14.94], [4.83, 1.25, 15.11], [2.17, 4.34, 15.63], [1.16, 2.52, 16.15], [3.87, 5.05, 16.49], [2.86, 1.8, 17.01], [0.2, 3.78, 17.54], [0.19, 1.25, 17.71], [2.9, 4.36, 18.25], [3.86, 2.51, 18.78], [1.18, 5.04, 19.11], [2.14, 1.83, 19.64], [4.84, 3.78, 20.18], [4.83, 1.25, 20.35], [2.17, 4.34, 20.88], [1.16, 2.52, 21.4], [3.87, 5.05, 21.74], [2.86, 1.8, 22.26], [0.18, 3.79, 22.74], [0.17, 1.25, 23.06], [2.86, 4.29, 23.47], [3.84, 2.53, 24.07], [1.21, 5.03, 24.35], [2.2, 1.7, 24.94], [5.0, 3.73, 25.28], [4.79, 1.24, 25.9], [2.42, 4.13, 26.1], [1.2, 2.6, 26.62], [3.8, 0.05, 27.22], [2.18, 1.29, 27.76], [0.22, 3.81, 27.86], [3.26, 3.38, 46.4], [4.36, 0.85, 46.4], [4.88, 2.58, 45.97], [2.74, 0.05, 45.97], [1.59, 1.39, 45.36], [0.99, 3.92, 45.35], [2.51, 2.82, 44.52], [0.07, 0.29, 44.52], [4.29, 2.12, 44.11], [3.33, 4.65, 44.11], [0.79, 0.43, 42.73], [1.79, 2.96, 42.73], [2.55, 4.78, 42.37], [0.03, 2.25, 42.37], [4.07, 3.64, 41.58], [3.54, 1.11, 41.57], [0.03, 5.02, 40.77], [2.54, 2.49, 40.77], [1.8, 4.32, 40.44], [0.78, 1.79, 40.44], [3.3, 2.65, 38.99], [4.32, 0.12, 38.99], [0.02, 1.94, 38.67], [2.55, 4.47, 38.67], [1.55, 0.8, 37.86], [1.02, 3.33, 37.86], [2.55, 2.18, 37.06], [0.02, 4.71, 37.06], [4.31, 1.48, 36.73], [3.3, 4.01, 36.73], [0.78, 4.87, 35.28], [1.8, 2.34, 35.28], [2.54, 4.17, 34.96], [0.03, 1.63, 34.96], [4.07, 3.02, 34.16], [3.54, 0.49, 34.17], [0.03, 4.4, 33.36], [2.55, 1.88, 33.34], [1.79, 3.7, 33.01], [0.79, 1.17, 33.05], [3.3, 2.0, 31.58], [4.29, 4.57, 31.6], [0.03, 1.31, 31.3], [2.51, 3.87, 31.21], [1.48, 0.2, 30.43], [0.96, 2.68, 30.45], [2.55, 1.62, 29.64], [4.97, 4.07, 29.73], [4.22, 0.76, 29.15], [3.19, 3.41, 29.4]], "relaxed_positions_A": [[5.01, 1.25, 7.36], [2.55, 3.94, 7.54], [3.82, 2.53, 8.32], [1.22, 0.05, 8.47], [2.29, 1.61, 9.17], [4.96, 3.79, 9.44], [4.92, 1.27, 9.97], [2.31, 4.19, 10.29], [1.2, 2.53, 10.9], [3.86, 0.02, 11.21], [2.83, 1.75, 11.79], [0.19, 3.79, 12.2], [0.18, 1.27, 12.52], [2.89, 4.36, 13.0], [3.86, 2.51, 13.53], [1.18, 5.04, 13.86], [2.14, 1.83, 14.39], [4.84, 3.78, 14.94], [4.83, 1.25, 15.11], [2.17, 4.34, 15.63], [1.16, 2.52, 16.15], [3.87, 5.05, 16.49], [2.86, 1.8, 17.01], [0.2, 3.78, 17.54], [0.19, 1.25, 17.71], [2.9, 4.36, 18.25], [3.86, 2.51, 18.78], [1.18, 5.04, 19.11], [2.14, 1.83, 19.64], [4.84, 3.78, 20.18], [4.83, 1.25, 20.35], [2.17, 4.34, 20.88], [1.16, 2.52, 21.4], [3.87, 5.05, 21.74], [2.86, 1.8, 22.26], [0.19, 3.79, 22.73], [0.16, 1.25, 23.05], [2.87, 4.3, 23.47], [3.84, 2.53, 24.07], [1.22, 5.03, 24.35], [2.19, 1.71, 24.94], [5.01, 3.73, 25.27], [4.78, 1.23, 25.9], [2.43, 4.12, 26.1], [1.2, 2.6, 26.62], [3.79, 0.04, 27.23], [2.19, 1.3, 27.75], [0.24, 3.83, 27.85], [3.27, 3.39, 46.37], [4.38, 0.86, 46.37], [4.89, 2.6, 45.94], [2.76, 0.07, 45.94], [1.6, 1.4, 45.32], [1.01, 3.93, 45.32], [2.52, 2.84, 44.49], [0.09, 0.31, 44.49], [4.31, 2.13, 44.08], [3.34, 4.66, 44.08], [0.81, 0.45, 42.7], [1.8, 2.97, 42.69], [2.56, 4.79, 42.34], [0.05, 2.26, 42.34], [4.09, 3.65, 41.54], [3.56, 1.12, 41.54], [0.05, 5.04, 40.74], [2.56, 2.51, 40.74], [1.81, 4.33, 40.41], [0.8, 1.8, 40.41], [3.32, 2.66, 38.96], [4.33, 0.13, 38.96], [0.04, 1.96, 38.64], [2.57, 4.49, 38.64], [1.57, 0.81, 37.83], [1.04, 3.34, 37.83], [2.57, 2.2, 37.03], [0.04, 4.73, 37.03], [4.33, 1.49, 36.7], [3.32, 4.02, 36.7], [0.8, 4.88, 35.25], [1.81, 2.35, 35.25], [2.56, 4.18, 34.93], [0.05, 1.65, 34.93], [4.08, 3.04, 34.13], [3.56, 0.51, 34.13], [0.05, 4.42, 33.34], [2.56, 1.9, 33.32], [1.8, 3.72, 32.98], [0.8, 1.19, 33.02], [3.32, 2.02, 31.55], [4.3, 4.59, 31.58], [0.04, 1.33, 31.27], [2.54, 3.89, 31.18], [1.5, 0.22, 30.4], [0.99, 2.7, 30.43], [2.57, 1.65, 29.62], [5.0, 4.1, 29.72], [4.25, 0.8, 29.14], [3.21, 3.45, 29.36]], "largest_force_eV_per_A": 0.03}, "notes_on_the_results": {"warnings": ["HfZrO₄'s bare levels, and so the dipole, are those of its partly filled plane, and may be far from a real surface's. So may the line-up, where the crystals hardly bond."]}, "run_times": ["structure search with the learned potential PET-MAD and D3 (98 atoms): 323 s on 16 vCPUs (AMD EPYC).", "r²SCAN+rVV10 potentials and edges of a bulk crystal in our DFT code, 2 runs (10 to 12 atoms): 5 to 9 s each on 16 vCPUs (AMD EPYC).", "HSE06 band edges of a bulk crystal in our DFT code, 2 runs (10 to 12 atoms): 7 to 15 s each on 16 vCPUs (AMD EPYC, Intel Xeon).", "r²SCAN+rVV10 relaxation of a slab in our DFT code, 5 runs (48 to 98 atoms): 46 to 457 s each on 16 vCPUs (AMD EPYC).", "r²SCAN+rVV10 single point of a slab in our DFT code, 5 runs (48 to 98 atoms): 15 to 99 s each on 16 vCPUs (AMD EPYC, Intel Xeon)."]}